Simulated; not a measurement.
{"formula": "Ac6CdSi2S14", "space_group": "P3", "property": "Bader charges", "method": {"name": "r²SCAN+rVV10, with Bader's analysis of the density", "program": "our DFT code", "known_error": "In our tests on over 100 crystals, our DFT code's and VASP's mean charges of an element differed by 0.01 e in the median, and by about 0.3 e at most, in perchlorates, where our DFT code's match a calculation with all the electrons."}, "notes": ["Sites are numbered by element in the order of the structure's list, and are given only where an element's atoms differ by 0.05 e or more.", "A Bader charge is not an oxidation state: in a salt it's usually smaller, and in an alloy it also counts how the atoms share the space.", "Our own script averages the atoms' charges, and gives any maximum of the density on a bond between two like atoms of a non-metal or metalloid to those atoms.", "The values leave out spin–orbit coupling.", "The remaining notes are on the crystal's structure and ground state.", "The gap in r²SCAN+rVV10 is typically 20 to 30% too narrow, by our tests."], "values": {"mean_charges_e": {"Cd": 0.92, "Ac": 2.11, "Si": 2.71, "S": -1.35}, "charges_of_unlike_sites_e": {"S1": -1.42, "S2": -1.43, "S3": -1.29, "S4": -1.39, "S5": -1.3, "S6": -1.39}, "mean_basin_volumes_Å3": {"Cd": 16.6, "Ac": 24.0, "Si": 5.5, "S": 29.3}}, "structure": {"cell": {"a": 10.702, "c": 5.86}, "sites": [["Cd", "1a", 0, 0, 0.0091], ["Ac", "3d", 0.1187, 0.358, 0.2588], ["Ac", "3d", 0.3585, 0.2383, 0.7504], ["Si", "1b", "1/3", "2/3", 0.6764], ["Si", "1c", "2/3", "1/3", 0.1669], ["S", "1b", "1/3", "2/3", 0.0349], ["S", "1c", "2/3", "1/3", 0.5262], ["S", "3d", 0.0818, 0.2483, 0.7708], ["S", "3d", 0.1228, 0.5958, 0.5405], ["S", "3d", 0.2478, 0.1682, 0.254], ["S", "3d", 0.5274, 0.1222, 0.0335]], "relaxed_in": "r²SCAN+rVV10", "starting_structure": "a guess, made by putting other elements into another crystal's structure, and relaxing or resizing it with learned potentials"}, "ground_state": {"method": "r²SCAN+rVV10", "program": "our DFT code", "energy_above_hull_meV_per_atom": 0, "magnetic_order": "none"}, "run_times": {"this_property": ["Our DFT code, r²SCAN+rVV10 single point with Bader charges (23 atoms, 60 k-points): 64 s on 16 vCPUs (Intel Xeon)."]}}